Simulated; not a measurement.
{"formula": "Sc4CoRh3", "space_group": "P4/mmm", "property": "plasma frequency and Fermi velocity", "method": {"name": "r²SCAN", "program": "The DFT code and BoltzTraP2 26.3.1", "known_error": "In our tests on 28 metals, its plasma frequencies missed the measured ones by 13% in the median and were mostly too high, most of all in the magnets Fe and FeSn, at 1.7 and 2.6 times the measured."}, "notes": ["BoltzTraP2 interpolated the bands from 960 irreducible k-points. The sums over the Fermi surface are at 300 K, without spin–orbit coupling. The plasma frequency is Drude's, unscreened. All electrons are taken to have one mean free path λ, which isn't calculated. Correlations that make electrons heavier are left out.", "These are the figures of the magnetic order that is given, and can change much with that order.", "The remaining notes are on the crystal's structure and ground state.", "r²SCAN can give a metal moments that are too large, or that the real one lacks, and can choose the wrong order."], "caution": "The crystal's structure or ground state is in some doubt; see the notes after the results.", "values": {"plasma_frequency_eV": 3.62, "rms_fermi_velocity_1e5_m_per_s": 5.19, "resistivity_times_mean_free_path_1e-16_ohm_m2": 21.7, "lowest_plasma_frequency_eV": 3.34, "highest_plasma_frequency_eV": 4.12, "resistivity_times_mean_free_path_along_best_axis_1e-16_ohm_m2": 18.0, "resistivity_times_mean_free_path_along_worst_axis_1e-16_ohm_m2": 24.2, "spin_polarisation_of_current_percent": 22}, "structure": {"cell": {"a": 3.192, "c": 12.792}, "sites": [["Sc", "2g", 0, 0, 0.1203], ["Sc", "2g", 0, 0, 0.3734], ["Co", "1c", 0.5, 0.5, 0], ["Rh", "1d", 0.5, 0.5, 0.5], ["Rh", "2h", 0.5, 0.5, 0.2483]], "relaxed_in": "r²SCAN", "starting_structure": "a guess, made by putting other elements into another crystal's structure, and relaxing or resizing it with learned potentials"}, "ground_state": {"method": "r²SCAN", "program": "dft", "energy_above_hull_meV_per_atom": 0, "magnetic_order": "ferromagnetic", "kind_of_order_is_decided_in_this_method": false}, "notes_on_the_results": {"notes": ["The plasma frequency is 3.34 eV in the ab plane and 4.12 along c, with a root mean square of 3.62.", "The resistivity times λ is 24.2 × 10⁻¹⁶ Ω m² in the ab plane and 18.0 along c, with a harmonic mean of 21.7.", "The mean plasma frequency is 2.83 eV for the majority spin and 2.25 eV for the minority spin, which add in squares. In these sums the two spins have 0.19 and 0.11 states per eV and atom, with root-mean-square velocities of 5.12 and 5.31 × 10⁵ m/s. With one relaxation time, the current's spin polarisation is 22%, in favour of the majority spin.", "The remaining notes are on the crystal's structure and ground state.", "The magnetic order is undecided, since the lowest states are too close to rank with confidence."]}, "run_times": {"this_property": ["r²SCAN single point with band energies, 8 runs (8 atoms, 968 k-points, spin-polarised): from 16 s (bands at 180 k-points) to 30 s (bands at 320 k-points) on 16 vCPUs (AMD EPYC), summing to 3.1 min.", "BoltzTraP2, band interpolation and Boltzmann transport, 4 runs (8 atoms): from 20 s (17 bands, 180 irreducible k-points) to 34 s (18 bands, 960 irreducible k-points) on 4 vCPUs (AMD EPYC), summing to 99 s.", "Together these used 57 vCPU-minutes."]}}